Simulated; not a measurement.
{"capacitor": "A film of tetragonal (P4₂/nmc) Hf₀.₅Zr₀.₅O₂ (100), 8 cation planes thick, at the polar bulk's lattice, between N-ended TiN(111) electrodes", "model": "It's a periodic stack at 0 K, which starts as one domain with abrupt, coherent interfaces, though the search may move their outermost anions. One slab of the electrode joins the film's top to the next image's bottom, which shorts the capacitor. The cell's area is 79.2 Å², each plane has 6 of the film's cations, and the electrodes are strained onto it. The alloy is one ordered arrangement, with the same composition in every layer, so its gap can differ from a random alloy's. Below, the bulk is a crystal that is held at the film's lattice in the plane, and relaxed across it. Unless a change is named, the film starts stoichiometric, with each face ending in half of a plane of O, one for each outermost cation. The face's indices are those of the fluorite's cube, and the fourfold axis lies in the plane, along the polar bulk's long axis. Polarisation is counted from the cubic fluorite's, with every O kept between its two planes of cations.", "method": "Plane-wave PAW DFT in VASP 6.6.1 at 520 eV, with 2 irreducible k-points, Gaussian smearing of 0.15 eV and no spin. For each face the learned potential PET-MAD proposed structures, from a basin-hopping search of the registry and the outermost atoms' places, at one orientation of the electrode. Where it found several low ones, they were ranked by three DFT steps each, in a film of 6 cation planes whose middle was held as in the bulk. The whole stack's atoms and its third cell vector were then relaxed in r²SCAN+rVV10, with PET-MAD proposing the steps. Every other method is a single point on that structure. A barrier is the distance from the Fermi level to the film's band edge, extrapolated to its outermost cations along the straight line of the electrostatic potential at its middle's atoms, whose slope is the field. In a polar (001) fluorite that line is fitted with a tail from each face, which falls to 31% a plane, so its field is the one that the middle would have without the faces' distortions. r²SCAN+rVV10's edges are those of a crystal that repeats the film's middle, on a Γ-centred mesh and without spin–orbit coupling. Each other method's edges are those, moved by its difference from r²SCAN+rVV10 in the bulk. r²SCAN+rVV10, PBEsol, LDA and RPBE, whose gaps are too small, are each self-consistent in the whole stack. The values with HSE06's edges keep r²SCAN+rVV10's potential and Fermi level in the stack. The polarisation is the Berry phase of the crystal that repeats the middle, and the displacement field adds the electrons' response to the film's field, by PBEsol's optical permittivity. A layer's offset is null where it lacks a fifth or more of the bulk's anions. A contact is a pair within 1.2 times the sum of its covalent radii, and isn't a bond where anions lie between two metals.", "known_errors": "These ideal interfaces miss our marks against measured ones, which are rough, oxidised and full of defects. Our 52 barriers with HSE06's edges are a mean of 0.6 eV (28%) off, counting three that we couldn't calculate as wholly wrong, and their changes between electrodes 0.47 eV (94%), with 71% of signs right. In GaN the Fermi level always came out too near the valence band, by up to 1.2 eV. In our own tests, HSE06 in the whole stack differed from its edges alone by a mean of 0.15 eV, and by up to 0.7 (25%). An electrode twice as thick moved two stacks' barriers by up to 0.07 eV (3%), and Quantum ESPRESSO matched VASP's PBEsol barriers to a mean of 0.01 eV (under 1%). These energies have no measured values to be checked against. Faces of nearly the same energy can have very different barriers, and the search can miss a lower one. Between HfO₂, Hf₀.₅Zr₀.₅O₂ and ZrO₂ on one electrode, beyond the usual shift between those films, 30% of the barriers differed by over 0.25 eV (14% of their mean), and the worst by 2.5 eV, which can reverse the change on switching. So such a difference may come from the face that was found, and not from the film or electrode.", "numerical_checks": "The relaxation took 12 DFT points, and left a largest force of 0.021 eV/Å. A single point with spin ended with no moment over 0.05 µB.", "doubts": ["Some of these results are doubtful; see the notes after them."], "the_film's_bulk": {"lattice": "held at the film's in the plane", "atoms_in_its_cell": 12, "that_cell's_r²SCAN+rVV10_edges_A": [5.245, 5.035, 5.057], "angles_deg": [90.0, 90.0, 90.0], "gaps_eV": {"r²SCAN+rVV10": 4.86, "PBEsol": 4.27, "LDA": 4.22, "RPBE": 4.38, "TASK": 5.58, "HSE06": 6.0}, "the_polar_phase's_r²SCAN+rVV10_polarisation_across_the_film_uC_per_cm2": 54.7, "its_PBEsol_optical_permittivity": 5.22}, "the_electrodes": {"crystal": "rock-salt TiN", "face": "N-ended TiN(111)", "r²SCAN+rVV10_bulk_a_b_c_A": [4.222, 4.222, 4.222], "principal_strains_to_fit_the_film_percent": [1.4, 1.2], "atomic_planes": 11, "atoms_in_its_first_plane": {"N": 10}}, "against_the_polar_film": {"about": "Both capacitors have the same atoms and the polar bulk's lattice in the plane, and each has its own lowest interfaces.", "this_film": "Its middle is no longer one crystal: its layers differ, or its cells side by side do, as in domains. So no barrier or polarisation is given.", "the_polar_film": "It stays polar, with 126% of the bulk's polarisation across its middle.", "energy_over_the_polar_capacitor_meV_per_formula_unit": {"r²SCAN+rVV10": 73.0, "PBEsol": 49.0, "LDA": 93.0, "RPBE": -80.0, "the_methods_agree_in_sign": "no", "PBEsol_on_a_finer_k-mesh": 48.0}, "the_same_for_the_bulk_crystals_in_that_plane_meV_per_formula_unit": {"r²SCAN+rVV10": 63.0, "PBEsol": 60.0, "LDA": 57.0, "RPBE": 64.0}}, "the_film": {"outcome": "Its middle is no longer one crystal: its layers differ, or its cells side by side do, as in domains. So no barrier or polarisation is given.", "between_the_outermost_cation_planes_A": 18.94, "r²SCAN+rVV10_cation_planes_from_the_bottom": {"height_A": [0.0, 3.13, 5.69, 8.32, 10.81, 13.44, 15.95, 18.94], "cations'_offset_above_their_layer's_anions_A": [null, 0.11, -0.05, 0.03, -0.04, 0.03, -0.14, null], "that_offset_in_the_bulk_A": [0.0, 0.0, 0.0, 0.0, 0.0, 0.0, 0.0, 0.0], "states_at_the_Fermi_level_per_eV_and_cation": [0.0068, 7.2e-05, 4.5e-06, 3.8e-07, 4.8e-07, 4.3e-06, 5.6e-05, 0.012], "nearest_phase_of_each_pair_of_neighbouring_layers": ["tetragonal, but distorted", "tetragonal, but distorted", "tetragonal, but distorted", "tetragonal", "tetragonal, but distorted", "tetragonal", "tetragonal, but distorted"], "cations'_mean_Bader_charge_e": [2.6, 2.65, 2.67, 2.66, 2.66, 2.66, 2.64, 2.59]}, "r²SCAN+rVV10_interfaces": {"bottom": {"outermost_cations_to_the_electrode's_first_plane_A": 2.94, "that_plane's_buckling_A": 0.27, "outermost_non-metals'_heights_beyond_those_cations_A": {"O": [0.51, 0.51, 0.53, 0.58, 0.73, 0.74]}, "contacts_from_the_film_to_the_electrode": [{"pair": "O–Ti", "per_nm2": 8.8, "shortest_and_mean_A": [2.05, 2.14]}, {"pair": "Hf–N", "per_nm2": 3.8, "shortest_and_mean_A": [2.21, 2.27]}, {"pair": "Zr–N", "per_nm2": 3.8, "shortest_and_mean_A": [2.28, 2.36]}, {"pair": "Hf–Ti", "per_nm2": 11.4, "shortest_and_mean_A": [2.88, 3.38]}, {"pair": "Zr–Ti", "per_nm2": 11.4, "shortest_and_mean_A": [2.91, 3.49]}], "the_film_is_reconstructed_here": "Its outermost cations lie up to 2.0 Å from the bulk's sites, and its atoms under the outermost cations lie up to 2.3 Å from the bulk's sites.", "Bader_charge_of_the_electrode's_nearer_half_e_per_nm2": -0.06, "outermost_non-metals'_mean_Bader_charges_e": {"O": -1.29}, "search": "PET-MAD relaxed 192 structures, and DFT tried 3. In J/m² over the chosen one they had 0.00, 0.17, 0.21 in r²SCAN+rVV10, roughly, and 0.00, 0.24, 0.25 on PET-MAD."}, "top": {"outermost_cations_to_the_electrode's_first_plane_A": 3.24, "that_plane's_buckling_A": 0.31, "outermost_non-metals'_heights_beyond_those_cations_A": {"O": [0.28, 0.36, 0.68, 0.69, 0.8, 0.85]}, "contacts_from_the_film_to_the_electrode": [{"pair": "O–Ti", "per_nm2": 3.8, "shortest_and_mean_A": [1.88, 1.89]}, {"pair": "Hf–N", "per_nm2": 3.8, "shortest_and_mean_A": [2.03, 2.17]}, {"pair": "Hf–Ti", "per_nm2": 10.1, "shortest_and_mean_A": [2.97, 3.45]}, {"pair": "Zr–Ti", "per_nm2": 3.8, "shortest_and_mean_A": [3.51, 3.53]}], "the_film_is_reconstructed_here": "Its outermost cations lie up to 2.8 Å from the bulk's sites, and its atoms under the outermost cations lie up to 2.3 Å from the bulk's sites.", "Bader_charge_of_the_electrode's_nearer_half_e_per_nm2": 0.16, "outermost_non-metals'_mean_Bader_charges_e": {"O": -1.28}, "search": "PET-MAD relaxed 192 structures, and DFT tried 4. In J/m² over the chosen one they had 0.00, 0.04, 0.12, 0.09 in r²SCAN+rVV10, roughly, and 0.00, 0.03, 0.09, 0.10 on PET-MAD."}}, "r²SCAN+rVV10_structure": {"formula": "O96Hf24Zr24N60Ti50", "cell_A": [[5.245, 0.0, 0.0], [0.005, 15.105, 0.0], [-1.009, -1.854, 36.958]], "only_these_atoms_are_printed": "those from 0.7 Å inside the outermost cations' planes to 3.7 Å outside", "atoms_x_y_z_A": "Ti 2.46 13.59 -3.67; N 3.32 3.03 -3.04; N 0.69 4.40 -3.03; N 3.25 6.05 -3.01; N 0.62 1.39 -3.00; N 3.31 8.90 -2.96; N 0.71 10.51 -2.94; N 3.34 12.08 -2.89; N 3.42 15.10 -2.87; N 0.78 7.47 -2.86; N 0.71 13.72 -2.77; Ti 2.46 1.53 -2.29; Ti 5.09 5.92 -2.28; Ti 5.21 12.00 -2.06; Hf 5.05 0.22 -1.32; Zr 2.41 7.33 -1.27; O 3.80 1.70 -0.74; O 1.18 5.78 -0.73; O 4.25 10.88 -0.58; O 4.02 6.28 -0.53; O 1.40 1.20 -0.51; O 1.39 11.90 -0.51; O 4.35 13.68 -0.43; O 1.70 8.77 -0.17; Zr 3.14 12.37 0.37; Hf 0.59 10.22 0.49; Zr 1.04 9.64 18.51; Hf 4.35 12.79 18.53; Zr 1.69 15.02 18.56; Hf 3.70 7.57 18.57; Zr 1.25 5.54 18.67; O 4.65 5.95 19.14; O 0.28 11.36 19.22; O 1.86 7.64 19.30; O 2.59 1.30 19.51; O 2.63 13.19 19.62; O 5.21 14.43 19.63; O 4.71 8.91 19.74; O 1.99 4.21 19.78; Hf 2.92 2.79 20.78; Ti 4.97 14.81 21.47; Ti 2.37 13.08 21.48; Ti 4.90 8.77 21.63; N 1.52 14.70 22.01; N 4.02 1.27 22.05; N 4.13 13.26 22.10; N 4.03 7.18 22.16; N 1.46 8.73 22.17; N 4.02 4.05 22.20; N 1.39 11.65 22.21; N 1.52 2.59 22.25; N 4.02 10.31 22.26; N 1.43 5.66 22.32"}}, "notes_on_the_results": {"doubts": ["In this stack, the film didn't keep its starting state throughout. Its middle is no longer one crystal: its layers differ, or its cells side by side do, as in domains. So no barrier or polarisation is given.", "In this stack, the bottom electrode's plane 2, counted from the film, rearranged, with atoms 0.8 Å (rms) from its crystal's sites.", "In this stack, the top electrode's plane 2, counted from the film, rearranged, with atoms 0.7 Å (rms) from its crystal's sites.", "In the capacitor that it's compared with, the bottom electrode's plane 2, counted from the film, rearranged, with atoms 0.8 Å (rms) from its crystal's sites."]}, "run_times": ["r²SCAN+rVV10 relaxation of the film's bulk crystal in VASP, 2 runs (12 atoms): 623 to 974 s each on 32 vCPUs (AMD EPYC).", "r²SCAN+rVV10, PBEsol, LDA, RPBE, TASK band edges of the film's bulk crystal in VASP, 2 runs (12 atoms): 110 to 172 s each on 32 vCPUs (AMD EPYC).", "HSE06 band edges of the film's bulk crystal in VASP, 2 runs (12 atoms): 2,856 to 3,103 s each on 32 vCPUs (AMD EPYC).", "r²SCAN+rVV10 Berry phases and PBEsol optical permittivity of the film's bulk crystal in VASP (12 atoms): 1,084 s on 32 vCPUs (AMD EPYC).", "r²SCAN+rVV10 relaxation of an electrode's bulk crystal in VASP (8 atoms): 752 s on 16 vCPUs (AMD EPYC).", "search for an interface's structure with the learned potential PET-MAD, 4 runs (182 atoms): 984 to 1,652 s each on 32 vCPUs (AMD EPYC).", "first relaxation of a capacitor with the learned potential PET-MAD, 15 runs (218 to 254 atoms): 18 to 236 s each on 8 vCPUs (AMD EPYC, Intel Xeon).", "r²SCAN+rVV10 relaxation of a capacitor in VASP, with steps from PET-MAD, 16 runs (218 to 254 atoms): 4,741 to 19,854 s each on 32 vCPUs (AMD EPYC, Intel Xeon).", "r²SCAN+rVV10 single point of a capacitor in VASP, with Bader charges by critic2, 2 runs (254 atoms): 3,697 to 5,052 s each on 32 vCPUs (AMD EPYC).", "PBEsol, LDA, RPBE single points of a capacitor in VASP, 2 runs (254 atoms): 4,487 to 4,735 s each on 32 vCPUs (AMD EPYC, Intel Xeon).", "PBEsol single point of a capacitor in VASP, 2 runs (254 atoms): 4,820 to 7,699 s each on 32 vCPUs (AMD EPYC).", "r²SCAN+rVV10 single point of a capacitor with spin in VASP, 2 runs (254 atoms): 11,393 to 17,125 s each on 32 vCPUs (AMD EPYC).", "TASK single point of a capacitor in VASP, 2 runs (254 atoms): 3,897 to 4,922 s each on 32 vCPUs (AMD EPYC, Intel Xeon).", "fit of a crystal to the film's middle: 3 s on 32 vCPUs (AMD EPYC).", "r²SCAN+rVV10 band edges and Berry phase of a crystal that repeats the film's middle in VASP (12 atoms): 86 s on 32 vCPUs (AMD EPYC)."]}